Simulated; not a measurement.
{"formula": "Fr3Lu(PO4)2", "space_group": "P-3m1", "property": "effective masses", "method": {"name": "r²SCAN without spin–orbit coupling or phonons, as the bare bands' conductivity masses, averaged over each edge's carriers at 300 K", "program": "The DFT code and BoltzTraP2 26.3.1"}, "notes": ["A carrier's mass is the harmonic mean over directions.", "The distance to the next band is the least at one k-point, among the states within 0.1 eV of the edge.", "r²SCAN puts lutetium's filled 4f level too high, so it may form the valence top here or mix into it, where a real crystal's doesn't.", "The remaining notes are on the crystal's structure and ground state.", "Nearly all the compounds of Fr from which the hull is built are copies of like elements' compounds, so a missing competing phase is likelier than usual.", "The gap in r²SCAN is typically 20 to 30% too narrow, by our tests."], "caution": "Some of these results are doubtful; see the notes after them.", "values": {"electron_mass_mₑ": 0.39, "electron_masses_by_direction_mₑ": {"in the ab plane": 0.38, "along c": 0.41}, "electron_density_of_states_mass_mₑ": 0.38, "effective_density_of_conduction_states_at_300_K_per_cm3": 6e+18, "conduction_bottom_at": "Γ", "distance_to_the_next_conduction_band_eV": 0.86, "hole_mass_mₑ": 9.8, "hole_masses_by_direction_mₑ": {"in the ab plane": 18, "along c": 5.2}, "hole_density_of_states_mass_mₑ": 20, "effective_density_of_valence_states_at_300_K_per_cm3": 2.3e+21, "valence_top_at": "A", "distance_to_the_next_valence_band_eV": 0.0}, "structure": {"cell": {"a": 5.768, "c": 8.76}, "sites": [["Fr", "1a", 0, 0, 0], ["Fr", "2d", "1/3", "2/3", 0.2264], ["Lu", "1b", 0, 0, 0.5], ["P", "2d", "1/3", "2/3", 0.6967], ["O", "2d", "1/3", "2/3", 0.8714], ["O", "6i", 0.1865, 0.8135, 0.6382]], "relaxed_in": "r²SCAN", "starting_structure": "a guess, made by putting other elements into a known structure and scaling its cell"}, "ground_state": {"method": "r²SCAN", "program": "dft", "energy_above_hull_meV_per_atom": 0, "magnetic_order": "none"}, "notes_on_the_results": {"notes": ["Two bands meet at the valence top, to within 5 meV."], "on_the_method": {"known_error": "We have no test on bands as narrow as its holes', whose masses depend strongly on the functional, and whose real carriers often hop as small polarons, while in our tests the electrons' masses of 12 semiconductors were 8% off HSE06's."}}, "run_times": {"this_property": ["r²SCAN single point with band energies (14 atoms, 48 k-points, bands at 32 k-points): 18 s on 4 vCPUs (Intel Xeon).", "r²SCAN single point with band energies, 4 runs (14 atoms, 48 k-points): from 10 s (bands at 191 k-points) to 28 s (bands at 320 k-points) on 16 vCPUs, summing to 68 s.", "BoltzTraP2, band interpolation and Boltzmann transport (14 atoms, 7 bands, 288 irreducible k-points): 6 s on 4 vCPUs (AMD EPYC).", "Together these used 20 vCPU-minutes."]}}